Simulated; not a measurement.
{"series": "Ions by the loss of allyl from M(MeCp)(allyl), in the gas", "what_changes": "the central atom, M", "about": "These values are gathered from the members' own records, and the series may have further members that aren't given here. A pair of members is compared in the methods that have both. The methods disagree on it if two put it in opposite orders, each by more than any stated margin, and it's otherwise too close to tell if one is within that margin. Signs are counted likewise. A percentage is null where the mean size is within the margin. Agreement between methods doesn't show that they're right.", "quantities": [{"quantity": "the threshold at 0 K of dissociative attachment, with the electron on what is lost, in eV", "methods_and_checks": ["A threshold is the least energy that an electron has to bring for the parts at rest, with no barrier or resonance calculated, and a negative one means that the step gives out energy. Single points in PySCF, in a triple-zeta basis with diffuse functions (quadruple zeta for CCSD(T)), on ωB97X-D3(BJ) structures, with a shared spin–orbit shift and, unless the value is vertical, zero-point energy. A member may never have been made. Each ion has the lowest form that any start reached. Other isomers weren't searched for, and may lie lower. Thresholds of attachment aren't checked against measurements."], "members": [{"member": "e⁻ + Ni(MeCp)(allyl) → Ni(MeCp) + allyl⁻", "ωB97M-V": 2.42, "PBE0-D3(BJ)": 2.57, "r²SCAN-D4": 3.24, "B2GP-PLYP-D3(BJ)": 3.0}, {"member": "e⁻ + Pd(MeCp)(allyl) → Pd(MeCp) + allyl⁻", "ωB97M-V": 2.33, "PBE0-D3(BJ)": 2.55, "r²SCAN-D4": 2.77, "B2GP-PLYP-D3(BJ)": 2.92}], "agreement": {"margin": 0.05, "all methods": {"on_each_member's_sign": {"agree": 2, "disagree": 0}, "on_each_pair's_order": {"agree": 0, "disagree": 0, "too_close_to_tell": 1}}, "PBE0-D3(BJ) against ωB97M-V": {"on_each_member's_sign": {"agree": 2, "disagree": 0}, "on_each_pair's_order": {"agree": 0, "disagree": 0, "too_close_to_tell": 1}, "mean_difference": 0.185, "mean_absolute_difference_as_percent_of_the_mean_size": 7.8, "mean_absolute_difference_in_changes_between_members_as_percent_of_their_mean_size": 77.8}, "r²SCAN-D4 against ωB97M-V": {"on_each_member's_sign": {"agree": 2, "disagree": 0}, "on_each_pair's_order": {"agree": 1, "disagree": 0}, "mean_difference": 0.63, "mean_absolute_difference_as_percent_of_the_mean_size": 26.5, "mean_absolute_difference_in_changes_between_members_as_percent_of_their_mean_size": 422.2}, "B2GP-PLYP-D3(BJ) against ωB97M-V": {"on_each_member's_sign": {"agree": 2, "disagree": 0}, "on_each_pair's_order": {"agree": 1, "disagree": 0}, "mean_difference": 0.585, "mean_absolute_difference_as_percent_of_the_mean_size": 24.6, "mean_absolute_difference_in_changes_between_members_as_percent_of_their_mean_size": 11.1}}}]}